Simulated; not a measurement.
{"formula": "CaSb3F15", "space_group": "P2_12_12_1", "property": "orbital make-up of the electronic states", "method": {"name": "r²SCAN, with Löwdin's projections of the states", "program": "our DFT code", "known_error": "In our tests on 61 crystals, our DFT code and VASP agreed within 0.05 eV on a centre and 1 point on a share nine times in ten, but another choice of orbitals often changes a share by 10 to 60% of itself, and typically moves a centre by 0.1 eV, or by 0.3 for an early metal's d and 0.7 for a metal's p."}, "notes": ["Our DFT code projects the states on free atoms' orbitals, made orthogonal by Löwdin's method, and our own script averages over energy, so counts and shares are approximate.", "A shell's centre is the mean energy of the middle 80% of its filled states, over all its element's atoms, and its marks are the means around their 10% and 90% points. Its count includes its share of the bonds, so a formally empty shell has one too.", "What a shell has below the lowest energy that is counted, as in the 2s bands of N, O and F, is left out, so its count can be short.", "Energies are from the valence-band top, and states are counted down to −12 eV, or −17 for Sb 5s. A shell may have gaps between its marks, so its centre is a mean and needn't be a level. Weight in a distant band can pull a mark far out, and the centre too.", "The shares of the highest filled and the lowest empty state are means over any states that are degenerate with them. Those within 0.3 eV can differ, since a flatter band nearby can outweigh that state.", "The rest of the states lies in shells that aren't named, such as most elements' outer s, or in no orbital, as between the atoms. Most metals' empty p shells aren't projected on, so their neighbours' counts and shares take in part of that weight.", "The empty d shell of Ca is projected on for the shares, and not for the counts.", "The d shell of Ca is wide enough to take in part of the neighbours' states, so its weight in the filled states can be too high.", "These states are calculated without spin–orbit coupling, which would split Sb 5p.", "The remaining notes are on the crystal's structure and ground state.", "The gap of a halide in r²SCAN is typically 25 to 35% too narrow, by our tests."], "values": {"filled_shells": {"Sb 5s": {"electrons_per_atom": 0.9, "centre_eV": -6.0, "lower_mark_eV": -8.2, "upper_mark_eV": -0.1}, "Sb 5p": {"electrons_per_atom": 0.9, "centre_eV": -4.06, "lower_mark_eV": -5.4, "upper_mark_eV": -0.6}, "F 2p": {"electrons_per_atom": 5.6, "centre_eV": -2.73, "lower_mark_eV": -5.1, "upper_mark_eV": -1.5}}, "shares_within_0.3_eV_of_the_valence_band_top_percent": {"F 2p": 46, "Sb 5s": 34, "Sb 5p": 18, "Ca 3d": 1, "the rest": 2}, "shares_within_0.3_eV_of_the_conduction_band_bottom_percent": {"Sb 5s": 45, "F 2p": 32, "Sb 5p": 8, "Ca 3d": 2, "the rest": 13}, "shares_of_the_highest_filled_state_percent": {"F 2p": 44, "Sb 5s": 35, "Sb 5p": 18, "Ca 3d": 1, "the rest": 2}, "shares_of_the_lowest_empty_state_percent": {"Sb 5s": 44, "F 2p": 30, "Sb 5p": 7, "Ca 3d": 1, "the rest": 18}}, "structure": {"cell": {"a": 10.663, "b": 10.263, "c": 11.382}, "sites": [["Ca", "4a", 0.1147, 0.2502, 0.3865], ["Sb", "4a", 0.0084, 0.7171, 0.7599], ["Sb", "4a", 0.1916, 0.009, 0.1039], ["Sb", "4a", 0.1933, 0.4928, 0.0999], ["F", "4a", 0.0328, 0.5464, 0.8209], ["F", "4a", 0.0401, 0.5875, 0.0847], ["F", "4a", 0.0693, 0.874, 0.1228], ["F", "4a", 0.0438, 0.2723, 0.5818], ["F", "4a", 0.0932, 0.0773, 0.9829], ["F", "4a", 0.105, 0.1128, 0.2177], ["F", "4a", 0.1255, 0.3994, 0.2306], ["F", "4a", 0.133, 0.3641, 0.9996], ["F", "4a", 0.1517, 0.5969, 0.6154], ["F", "4a", 0.1837, 0.8647, 0.5844], ["F", "4a", 0.1772, 0.7654, 0.8109], ["F", "4a", 0.2237, 0.0998, 0.4934], ["F", "4a", 0.2362, 0.4135, 0.4708], ["F", "4a", 0.219, 0.0726, 0.7269], ["F", "4a", 0.2516, 0.3774, 0.7037]], "relaxed_in": "r²SCAN", "starting_structure": "a guess, made by putting other elements into another crystal's structure, and relaxing or resizing it with learned potentials"}, "ground_state": {"method": "r²SCAN", "program": "our DFT code", "energy_above_hull_meV_per_atom": 0, "magnetic_order": "none"}, "run_times": {"this_property": ["Our DFT code, r²SCAN single point with density of states, 2 runs (76 atoms, 3×3×3 k-mesh, 180-point k-mesh for the density of states): 16 to 22 min each on 16 vCPUs (Intel Xeon).", "Of these, the runs added for the analysis of the shells (methods run: r²SCAN) used 5.9 vCPU-hours.", "Of these, the runs added for the analysis of the band edges (methods run: r²SCAN) used 4.3 vCPU-hours.", "A calculation may also rest on runs that weren't added for it."]}}